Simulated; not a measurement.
{"material": "P3m1 CuScS₂(11-20) on Pnma BaCeO₃(010)", "family": "junctions of semiconductors and insulators", "design": {"substrate": "BaCeO3", "film": "CuScS2", "fit": 1}, "method": "One abrupt interface between two stoichiometric slabs in vacuum, at 0 K, with the film strained to the substrate. Indices are on the axes of each space group's standard setting. Each crystal was relaxed beforehand in r²SCAN+rVV10 in VASP. The learned potential PET-MAD ranked its faces and endings, and with D3 chose the arrangement, and but for magnetic metals and some other magnets set the film's thinning and inner displacements and each slab's far face, which DFT holds as they are. r²SCAN+rVV10 in our DFT code (PAW, 480 eV, dipole correction) relaxed up to 6 Å on each side of the interface, and the same atoms of each slab alone, for up to three pairs of endings. The values are those of the pair with the highest work of separation less the cost of its two cuts, which is the potential's less what the bare slabs gain in DFT. Band edges are those of the unstrained bulk crystals in HSE06, plus any spin–orbit shift from r²SCAN in VASP, lined up by the atoms' potentials in each slab's middle, and followed to the interface along any field there.", "check_against_measurements": {"summary": "The valence offsets were compared with published measurements on 103 pairs, whatever face was measured, and the conduction offsets on 40, many of them derived from measured gaps. They were 0.91 and 0.93 eV off (root mean square). Half of the valence offsets were within 0.38 eV, but 19 missed by over 1 eV, and the worst by 3.9 eV. Sorted afterwards, those with a face that is said to be made neutral by a partly filled plane, or with a warning of a field, did no better than predicting no change, and those with a gap of over 6 eV were about 1.2 eV off. The work and the dipole are unchecked. About a fifth of the library was added after this comparison: most of its magnets, ordered alloys and semimetals, every crystal of over 24 atoms, and those with Pr, Nd or a noble gas.", "properties": {"valence offset": {"bar": "missed, with a mean error in a change of 0.92 eV, against a bar of 0.35 and 1.76 for predicting no change", "least_change_taken_as_resolved": "0.95 eV"}, "conduction offset": {"bar": "missed, with a mean error in a change of 0.70 eV, against a bar of 0.35 and 1.42 for predicting no change", "least_change_taken_as_resolved": "0.95 eV"}}}, "warnings": ["Nothing tests how far the two crystals would react in time, or whether this interface could be grown. Other faces, endings or oxygen contents can give very different values."], "substrate": {"formula": "BaCeO3", "space_group": "Pnma", "lattice_lengths_A": [6.209, 8.765, 6.233], "face": "(010)", "cells_in_the_ending": 1, "outer_planes_before_relaxing": "O₂, Ce₂ at 0.4 Å, O₂ at 0.7 Å, Ba₂O₂ at 2.6 Å", "on_the_relaxed_bare_face": "each element's outermost atom lies at a depth of 0.0 Å for O, 0.1 Å for Ce and 2.1 Å for Ba", "hse06_gap_eV": 3.9, "r2scan_rvv10_gap_without_spin_orbit_coupling_eV": 2.53, "spin_orbit_coupling_included": true, "bare_ionisation_energy_eV": 4.86, "bare_electron_affinity_eV": 0.96}, "film": {"formula": "CuScS2", "space_group": "P3m1", "lattice_lengths_A": [3.725, 3.725, 5.982], "face": "(11-20)", "cells_in_the_ending": 1, "outer_planes_before_relaxing": "CuScS₂, CuScS₂ at 1.9 Å", "on_the_relaxed_bare_face": "each element's outermost atom lies at a depth of 0.0 Å for S, 0.4 Å for Sc and 0.6 Å for Cu", "note": "The lattice lengths are the unstrained crystal's, and the bare levels the strained film's.", "hse06_gap_eV": 1.85, "r2scan_rvv10_gap_without_spin_orbit_coupling_eV": 1.05, "spin_orbit_coupling_included": true, "bare_ionisation_energy_eV": 5.41, "bare_electron_affinity_eV": 3.56}, "fit": "1 cell of CuScS₂(11-20) on 1 of BaCeO₃(010), with [0001] along [100], in 38.7 Å² and 98 atoms; the film is strained by +3.8% and −3.4% in the plane and +0.1% along its normal", "values": {"valence_offset_eV": 2.42, "conduction_offset_eV": 0.37, "work_of_separation_J_per_m2": 1.44, "shortest_distance_across_A": 1.98, "interface_dipole_eV": 2.98, "alignment": "staggered (type II), with the lower conduction edge in BaCeO₃ and the higher valence edge in CuScS₂"}, "standard_errors": {"valence_offset_eV": 0.05, "conduction_offset_eV": 0.05, "interface_dipole_eV": 0.13}, "definitions": {"valence_offset_eV": "The film's valence edge less the substrate's.", "conduction_offset_eV": "The film's conduction edge less the substrate's.", "work_of_separation_J_per_m2": "The energy to part the interface into two relaxed slabs, with the film still strained.", "shortest_distance_across_A": "The shortest distance between an atom of the substrate and one of the film.", "interface_dipole_eV": "How far joining raises the film's levels against the substrate's, from where a common vacuum level puts them.", "standard_errors": "Rough allowances for tied endings, a field in a slab, charge in r²SCAN's bands or a semimetal's gap on the k-mesh. They aren't statistical, and leave out the method's own error."}, "search": ["the learned potential PET-MAD, with D3's dispersion, relaxed 32 placings of 2 pairs of endings, and has a work of separation of 1.62 J/m² for this one", "BaCeO₃ ends, before relaxing and in one cell of its face, in O₂, Ce₂ at 0.4 Å, O₂ at 0.7 Å, Ba₂O₂ at 2.6 Å", "CuScS₂ ends, before relaxing and in one cell of its face, in CuScS₂, CuScS₂ at 1.9 Å"], "other_endings": ["in the same DFT with BaCeO₃ ending in Ba₂O₂, O₂ at 1.8 Å, Ce₂ at 2.2 Å, O₂ at 2.6 Å, which ranks 0.01 J/m² behind: valence offset +2.33 eV, conduction offset +0.28 eV, dipole +3.25 eV and work of separation 1.45 J/m², with a bare ionisation energy of 4.49 eV for BaCeO₃ and Sc–O nearest across (its joined cell's furthest atom, of O, moved 0.69 Å; less sure, for a field in a slab)", "another pair of endings ties with the first, in this ranking or in the potential's alone, so its values could have come first"], "bonding": "shortest distance across 1.98 Å (Sc–O, the film's atom first); contacts within 1.17 times their covalent radii and 0.7 Å of both atoms' shortest: Sc–O 5.2 per nm² at 1.98–2.15 Å, Cu–O 2.6 per nm² at 2.06 Å, S–Ce 7.8 per nm² at 2.81–3.12 Å", "structure": {"cell_A": [[6.209, 0.0, 0.0], [0.0, 6.233, 0.0], [0.0, 0.0, 56.0]], "symbols": "Ba Ba O O O O Ce Ce O O Ba Ba O O O O Ce Ce O O Ba Ba O O O O Ce Ce O O Ba Ba O O O O Ce Ce O O Ba Ba O O O O Ce Ce O O Cu Sc S S Cu Sc S S Cu Sc S S Cu Sc S S Cu Sc S S Cu Sc S S Cu Sc S S Cu Sc S S Cu Sc S S Cu Sc S S Cu Sc S S Cu Sc S S", "substrate_atoms": 50, "positions_from_the_learned_potential_A": [[5.97, 3.27, 6.83], [2.87, 6.08, 6.83], [3.32, 3.58, 6.79], [0.22, 5.77, 6.79], [4.3, 1.2, 8.54], [1.2, 1.92, 8.54], [6.2, 0.03, 8.89], [3.09, 3.09, 8.89], [1.95, 5.04, 9.15], [5.05, 4.3, 9.15], [0.15, 3.14, 11.14], [3.26, 6.21, 11.14], [2.98, 2.64, 11.11], [6.08, 0.48, 11.11], [4.84, 4.49, 12.95], [1.74, 4.86, 12.95], [3.1, 3.12, 13.32], [0.0, 0.0, 13.32], [1.37, 1.74, 13.69], [4.47, 1.38, 13.69], [6.07, 3.08, 15.51], [2.97, 0.04, 15.51], [3.21, 3.61, 15.51], [0.1, 5.74, 15.51], [4.47, 1.38, 17.33], [1.37, 1.74, 17.33], [0.0, 0.0, 17.7], [3.1, 3.12, 17.7], [1.74, 4.86, 18.07], [4.84, 4.49, 18.07], [0.14, 3.16, 19.89], [3.24, 6.19, 19.89], [3.0, 2.62, 19.89], [6.11, 0.5, 19.89], [4.84, 4.49, 21.71], [1.74, 4.86, 21.71], [3.12, 3.11, 22.08], [0.0, 0.0, 22.1], [1.38, 1.73, 22.41], [4.5, 1.39, 22.39], [6.09, 3.11, 24.17], [2.97, 0.01, 24.26], [3.22, 3.66, 24.32], [0.09, 5.72, 24.38], [4.62, 1.5, 25.69], [1.42, 1.83, 25.82], [0.03, 0.16, 26.5], [3.14, 2.94, 26.41], [2.04, 5.5, 26.79], [4.66, 4.63, 27.2], [5.95, 6.03, 48.54], [3.13, 2.36, 48.8], [1.77, 0.38, 49.21], [4.59, 4.34, 49.19], [5.6, 3.47, 47.33], [3.11, 5.48, 47.4], [1.67, 3.4, 47.17], [4.76, 1.28, 47.25], [5.7, 0.27, 45.36], [3.13, 2.34, 45.32], [1.75, 0.24, 45.38], [4.7, 4.41, 45.37], [5.65, 3.4, 43.52], [3.13, 5.45, 43.52], [1.72, 3.36, 43.52], [4.72, 1.3, 43.52], [5.65, 0.28, 41.66], [3.13, 2.34, 41.66], [1.72, 0.24, 41.66], [4.72, 4.41, 41.66], [5.65, 3.4, 39.79], [3.13, 5.45, 39.79], [1.72, 3.36, 39.79], [4.72, 1.3, 39.79], [5.65, 0.28, 37.93], [3.13, 2.34, 37.93], [1.72, 0.24, 37.93], [4.72, 4.41, 37.93], [5.65, 3.4, 36.06], [3.13, 5.45, 36.07], [1.72, 3.36, 36.06], [4.72, 1.3, 36.07], [5.65, 0.28, 34.2], [3.13, 2.34, 34.2], [1.72, 0.24, 34.2], [4.72, 4.41, 34.2], [5.67, 3.4, 32.33], [3.1, 5.46, 32.29], [1.72, 3.36, 32.38], [4.71, 1.3, 32.37], [5.68, 0.32, 30.47], [3.13, 2.34, 30.5], [1.74, 0.23, 30.41], [4.7, 4.44, 30.53], [5.66, 3.5, 28.64], [3.16, 5.48, 28.42], [1.68, 3.35, 28.78], [4.7, 1.38, 28.68]], "relaxed_positions_A": [[5.97, 3.27, 6.83], [2.87, 6.08, 6.83], [3.32, 3.58, 6.79], [0.22, 5.77, 6.79], [4.3, 1.2, 8.54], [1.2, 1.92, 8.54], [6.2, 0.03, 8.89], [3.09, 3.09, 8.89], [1.95, 5.04, 9.15], [5.05, 4.3, 9.15], [0.15, 3.14, 11.14], [3.26, 6.21, 11.14], [2.98, 2.64, 11.11], [6.08, 0.48, 11.11], [4.84, 4.49, 12.95], [1.74, 4.86, 12.95], [3.1, 3.12, 13.32], [0.0, 0.0, 13.32], [1.37, 1.74, 13.69], [4.47, 1.38, 13.69], [6.07, 3.08, 15.51], [2.97, 0.04, 15.51], [3.21, 3.61, 15.51], [0.1, 5.74, 15.51], [4.47, 1.38, 17.33], [1.37, 1.74, 17.33], [0.0, 0.0, 17.7], [3.1, 3.12, 17.7], [1.74, 4.86, 18.07], [4.84, 4.49, 18.07], [0.14, 3.16, 19.89], [3.24, 6.19, 19.89], [3.0, 2.62, 19.89], [6.11, 0.5, 19.89], [4.84, 4.49, 21.71], [1.74, 4.86, 21.71], [3.11, 3.11, 22.07], [0.0, 0.0, 22.09], [1.38, 1.72, 22.38], [4.5, 1.39, 22.37], [6.11, 3.11, 24.14], [2.96, 0.01, 24.24], [3.21, 3.64, 24.3], [0.1, 5.73, 24.37], [4.65, 1.51, 25.65], [1.43, 1.81, 25.79], [0.02, 0.17, 26.49], [3.16, 2.95, 26.4], [2.05, 5.49, 26.77], [4.66, 4.64, 27.16], [5.94, 6.04, 48.52], [3.12, 2.37, 48.78], [1.76, 0.39, 49.19], [4.58, 4.35, 49.17], [5.59, 3.49, 47.31], [3.1, 5.49, 47.38], [1.66, 3.42, 47.15], [4.74, 1.29, 47.23], [5.69, 0.28, 45.34], [3.11, 2.35, 45.3], [1.74, 0.25, 45.36], [4.69, 4.42, 45.35], [5.64, 3.41, 43.5], [3.12, 5.46, 43.5], [1.71, 3.37, 43.5], [4.71, 1.31, 43.5], [5.64, 0.3, 41.64], [3.12, 2.35, 41.64], [1.71, 0.25, 41.64], [4.71, 4.42, 41.64], [5.64, 3.41, 39.77], [3.12, 5.46, 39.77], [1.71, 3.37, 39.77], [4.71, 1.31, 39.77], [5.64, 0.3, 37.91], [3.12, 2.35, 37.91], [1.71, 0.25, 37.91], [4.71, 4.42, 37.91], [5.64, 3.41, 36.04], [3.12, 5.46, 36.05], [1.71, 3.37, 36.04], [4.71, 1.31, 36.05], [5.64, 0.3, 34.18], [3.12, 2.35, 34.18], [1.71, 0.25, 34.18], [4.71, 4.42, 34.18], [5.64, 3.42, 32.31], [3.1, 5.47, 32.3], [1.7, 3.37, 32.35], [4.71, 1.3, 32.33], [5.67, 0.33, 30.44], [3.12, 2.36, 30.49], [1.73, 0.24, 30.38], [4.69, 4.45, 30.48], [5.66, 3.49, 28.55], [3.15, 5.48, 28.42], [1.67, 3.34, 28.74], [4.67, 1.38, 28.64]], "largest_force_eV_per_A": 0.025}, "run_times": ["structure search with the learned potential PET-MAD and D3 (98 atoms): 165 s on 16 vCPUs (Intel Xeon).", "r²SCAN+rVV10 potentials and edges of a bulk crystal in our DFT code (20 atoms): 60 s on 16 vCPUs (Intel Xeon).", "HSE06 band edges of a bulk crystal in our DFT code (20 atoms): 95 s on 60 vCPUs (AMD EPYC).", "r²SCAN+rVV10 potentials and edges of a bulk crystal in our DFT code (4 atoms): 6 s on 16 vCPUs (AMD EPYC).", "HSE06 band edges of a bulk crystal in our DFT code (4 atoms): 11 s on 16 vCPUs (Intel Xeon).", "r²SCAN+rVV10 relaxation of a slab in our DFT code, 4 runs (50 to 98 atoms): 995 to 9,712 s each on 16 vCPUs (Intel Xeon).", "r²SCAN+rVV10 single point of a slab in our DFT code, 4 runs (50 to 98 atoms): 240 to 5,368 s each on 16 vCPUs (Intel Xeon).", "r²SCAN+rVV10 relaxation of a slab in our DFT code (48 atoms): 151 s on 16 vCPUs (Intel Xeon).", "r²SCAN+rVV10 single point of a slab in our DFT code (48 atoms): 41 s on 16 vCPUs (Intel Xeon)."]}